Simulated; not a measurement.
{"property": "local vibrational modes of a defect", "host": "zinc-blende ZnTe", "formula": "ZnTe", "defect": "Cl on a site of Te paired with an interstitial H", "symbol": "Cl_Te–H_i", "charge": "0", "space_group_of_the_host": "F-43m", "series": ["Local modes of an interstitial H paired with another defect, in zinc-blende ZnTe", "Local modes of Cl_Te–H_i in zinc-blende ZnTe, by charge", "Local modes of Cl_Te–H_i(0) across hosts"], "method": "Every value is calculated by DFT, and not measured, in the plane-wave PAW program VASP 6.6.1, and is in the meta-GGA r²SCAN unless it's under another method's name. The cell has 64 sites, on the lattice of r²SCAN in our DFT code, with a shifted 2×2×2 k-mesh, a cutoff of 500 eV and the PAW files Cl_GW, H_GW, Te_GW and Zn_GW. Each run began with a rough one in PBEsol. The form and spin that it starts from were the lowest at this charge in HSE06, in a search of many sites, shapes and spins in our DFT code, on an earlier build, in which this charge is stable for some Fermi levels. That leaves out states whose carrier spreads into the host's bands. Such a search misses a lower form in about 4% of cases. r²SCAN relaxed that start, and moved each light atom (H#1 and Cl#2) by ±0.02 Å along three axes. The other force constants began as the perfect supercell's in r²SCAN, with guessed springs for new bonds. Those that a local mode needs were then calculated, by further moves along it, until at least 95% of it lay along calculated moves. That analysis is by our own code. To compare methods, r²SCAN, the screened hybrid HSE06 and the GGAs PBEsol and RPBE were each set to relax the defect in a cell of 64 sites with one k-point, and to move it there along the highest of those modes, up to three (only the highest of a degenerate set), allowing for a small change in their shape. All keep that one lattice. Each method's own would change its values. A stretch's anharmonic levels solve Schrödinger's equation on r²SCAN's curve along that mode alone. That leaves out its coupling to bends, rotation and the neighbours' own motion, which matters most for H between two atoms or in a strong hydrogen bond. There is no dispersion term, spin–orbit coupling, temperature or zero-point expansion of the lattice.", "lab_check": "For modes of H, r²SCAN passed a check against 43 measured lines, mostly stretches, in Si, Ge, III–V and II–VI compounds and oxides. Taking the anharmonic fundamental where one is given, it was 3.3% off on average and 12% at worst, and its changes between defects in one host were 15% off, with the right sign in all 61 that were over 3%. Ten of those stretches have only a harmonic value, which was 5% too high on average. With the same anharmonic shifts, HSE06 was about 4% off (mostly too high), PBEsol 6% (mostly too low) and RPBE 3%. For modes of heavier atoms, r²SCAN passed a check against 45 measured lines in semiconductors, with none in an oxide. It found no mode for one. Its harmonic values of the rest were 2.0% off on average and 9% at worst, and its changes between defects in one host were 8% off, with the right sign in 269 of the 270 that were over 3%. HSE06 was about 2% off, and PBEsol and RPBE 3 to 4% too low. Over both H and heavier atoms, 45 isotope shifts were 4.6% off. Most of the measured lines were read in abstracts, reviews and tables, and no mode in a gap of the host's bands was among them.", "known_error": "No larger cell was tried in this host. In silicon, a cell of this size with this k-mesh mostly gave wavenumbers up to 3% lower than one of 216 sites, and another structure for H beside Pt or Ag. Harder PAW files at 950 eV changed 115 defects' modes by 0.5% on average and 7% at most. Moving every atom changed three defects' by at most 0.2%. A mode near a band's edge can count as local in one cell and not in another, and one can be missed if it's weakly localised, above all in a gap, or if it lies mostly on a displaced neighbour. Under 1,000 cm⁻¹ HSE06's values, which come from its forces, are now and then rough. ", "definitions": "A local mode here lies outside the perfect crystal's phonon bands (over 1% above their top, or in a gap and 2.5% clear of them), and has at least 30% of its kinetic energy on the light atoms and their neighbours. The defect's other atoms may have modes of their own, which are given apart, and only where they were calculated and lie over 2% above the bands. The point group is that of the atoms within about 3 Å of the defect, to 0.05 Å. Modes that it makes degenerate are given as one, at their mean, since the cell's shape and its k-points can split them, and can lower the point group too. Wavenumbers are harmonic unless they're called anharmonic, and are for each element's commonest isotope. Whether a mode shows in infrared absorption or Raman scattering isn't calculated. A light atom's force constants and own wavenumbers are with every other atom held, along its three principal axes, and aren't lines of a spectrum. Its quartiles are those of the wavenumbers among which its kinetic energy along that axis is shared once all atoms move. Inside the host's bands these are rough, since they rest mostly on the perfect crystal's force constants, and are no sharp lines. A small v is a vacancy.", "structure_in_r²SCAN": {"shape": "One H lies between the sites, with 2 Zn at 1.71 Å. One Cl lies 0.85 Å from a 4-fold site of Te, with 2 Zn at 2.39 Å and 1 H at 2.66 Å. Those two atoms are 2.66 Å apart.", "point_group": "C2v", "atoms_Å": {"H#1": "0.000 0.000 0.000", "Cl#2": "0.001 -2.661 -0.001", "Zn#3": "-1.211 0.006 1.211", "Zn#4": "1.211 0.006 -1.211", "Zn#5": "1.566 -3.577 1.563", "Zn#6": "-1.563 -3.577 -1.566"}, "largest_force_left_eV/Å": 0.01}, "electrons_in_r²SCAN": {"net_spin_μB": 0, "least_gap_within_one_spin_at_the_k_point_eV": 2.27, "energies_of_other_net_spins_above_it_unrelaxed_with_64_sites_and_one_k_point_eV": {"2 μB": 2.43}}, "top_of_the_host's_phonon_bands_in_r²SCAN": "204 cm⁻¹, from the force constants of a perfect cell of 216 sites. Those lack the long-range field of the longest longitudinal optical waves, which may lie higher, or in a gap. Without that field a gap among the optical bands can also close, and a mode in it then isn't listed.", "local_modes": [{"r²SCAN_wavenumber_cm⁻¹": 1481, "degeneracy": 1, "lies": "628% above the host's phonon bands", "motion": "H#1 moves to and fro between Zn#3 and Zn#4, lengthening one distance as it shortens the other: an asymmetric stretch.", "shares_of_its_kinetic_energy": {"H#1": 0.99}, "moves_for_a_longest_of_1": {"H#1": "0.71 0.00 -0.71"}, "changes_of_bonds_with_those_moves": {"H#1–Zn#3": 1.01, "H#1–Zn#4": -1.01}, "direction_of_H#1's_move": "0° from a ⟨110⟩ direction", "isotopes_in_r²SCAN": [{"change": "D in place of H at H#1", "wavenumber_cm⁻¹": 1051, "shift_cm⁻¹": -430.5, "ratio_of_H's_to_D's": 1.41}], "anharmonic_in_r²SCAN": {"fundamental_cm⁻¹": "not given, as the stretch pulls on the neighbours too hard for one coordinate to describe it, which makes its harmonic value rough too", "change_in_Zn#3–H#1_in_Å_and_energy_in_eV": ["-0.384 0.847", "-0.192 0.165", "0.000 0.000", "0.192 0.164", "0.384 0.844"]}, "by_method_with_64_sites_and_one_k_point_cm⁻¹": {"r²SCAN": 1484, "HSE06": 1491, "PBEsol": 1417, "RPBE": 1496}, "methods'_range_as_%_of_their_mean": 5.3}, {"r²SCAN_wavenumber_cm⁻¹": 701, "degeneracy": 1, "lies": "245% above the host's phonon bands", "motion": "H#1 moves across its bonds to Zn#3 and Zn#4: a bend, or wag.", "shares_of_its_kinetic_energy": {"H#1": 0.98, "Cl#2": 0.02}, "moves_for_a_longest_of_1": {"H#1": "0.00 1.00 0.00"}, "changes_of_bonds_with_those_moves": {"H#1–Cl#2": 1.03}, "direction_of_H#1's_move": "0° from a ⟨100⟩ direction", "isotopes_in_r²SCAN": [{"change": "D in place of H at H#1", "wavenumber_cm⁻¹": 502, "shift_cm⁻¹": -199.4, "ratio_of_H's_to_D's": 1.397}, {"change": "³⁷Cl in place of ³⁵Cl at Cl#2", "wavenumber_cm⁻¹": 701, "shift_cm⁻¹": -0.4}], "by_method_with_64_sites_and_one_k_point_cm⁻¹": {"r²SCAN": 728, "HSE06": 703, "PBEsol": 678, "RPBE": 684}, "methods'_range_as_%_of_their_mean": 7.2}, {"r²SCAN_wavenumber_cm⁻¹": 563, "degeneracy": 1, "lies": "177% above the host's phonon bands", "motion": "H#1 moves across its bonds to Zn#3 and Zn#4: a bend, or wag.", "shares_of_its_kinetic_energy": {"H#1": 0.99}, "moves_for_a_longest_of_1": {"H#1": "0.71 0.00 0.71"}, "direction_of_H#1's_move": "0° from a ⟨110⟩ direction", "isotopes_in_r²SCAN": [{"change": "D in place of H at H#1", "wavenumber_cm⁻¹": 400, "shift_cm⁻¹": -162.6, "ratio_of_H's_to_D's": 1.406}], "by_method_with_64_sites_and_one_k_point_cm⁻¹": {"r²SCAN": 559, "HSE06": 527, "PBEsol": 523, "RPBE": 501}, "methods'_range_as_%_of_their_mean": 10.9}, {"r²SCAN_wavenumber_cm⁻¹": 222, "degeneracy": 1, "lies": "9% above the host's phonon bands", "shares_of_its_kinetic_energy": {"Cl#2": 0.74, "Zn#5": 0.07, "Zn#6": 0.07}, "moves_for_a_longest_of_1": {"H#1": "0.19 0.00 0.19", "Cl#2": "-0.71 0.00 -0.71", "Zn#5": "0.15 -0.02 0.16", "Zn#6": "0.15 0.02 0.15"}, "changes_of_bonds_with_those_moves": {"Cl#2–Zn#6": -1.13, "Cl#2–Zn#5": 1.14}, "direction_of_Cl#2's_move": "0° from a ⟨110⟩ direction", "isotopes_in_r²SCAN": [{"change": "³⁷Cl in place of ³⁵Cl at Cl#2", "wavenumber_cm⁻¹": 218, "shift_cm⁻¹": -4.4}]}], "light_atoms_in_r²SCAN": [{"atom": "H#1", "neighbours_Å": {"Zn#3": 1.712, "Zn#4": 1.712}, "angle_between_them_°": 180, "principal_axes": [{"axis": "-0.71 0.00 0.71", "force_constant_eV/Å²": 8.09, "own_wavenumber_cm⁻¹": 1477, "quartiles_cm⁻¹": [1480, 1480, 1480]}, {"axis": "0.00 -1.00 0.00", "force_constant_eV/Å²": 1.78, "own_wavenumber_cm⁻¹": 694, "quartiles_cm⁻¹": [700, 700, 700]}, {"axis": "0.71 0.00 0.71", "force_constant_eV/Å²": 1.16, "own_wavenumber_cm⁻¹": 560, "quartiles_cm⁻¹": [560, 560, 560]}], "harmonic_zero_point_energy_saved_by_D_meV": 49}, {"atom": "Cl#2", "neighbours_Å": {"Zn#6": 2.394, "Zn#5": 2.394, "H#1": 2.661}, "principal_axes": [{"axis": "0.71 -0.01 0.71", "force_constant_eV/Å²": 5.35, "own_wavenumber_cm⁻¹": 204, "quartiles_cm⁻¹": [200, 220, 220]}, {"axis": "0.00 1.00 0.01", "force_constant_eV/Å²": 3.77, "own_wavenumber_cm⁻¹": 171, "quartiles_cm⁻¹": [100, 140, 170]}, {"axis": "0.71 0.00 -0.71", "force_constant_eV/Å²": 0.8, "own_wavenumber_cm⁻¹": 79, "quartiles_cm⁻¹": [60, 80, 80]}]}], "bonds_by_method_with_64_sites_and_one_k_point_Å": {"mean from H#1 to Zn#3 and Zn#4": {"r²SCAN": 1.712, "HSE06": 1.722, "PBEsol": 1.727, "RPBE": 1.716}, "mean from Cl#2 to Zn#6 and Zn#5": {"r²SCAN": 2.391, "HSE06": 2.39, "PBEsol": 2.384, "RPBE": 2.409}}, "host_crystal": {"primitive_cell_Å": ["3.0570 -3.0570 0.0000", "-3.0570 0.0000 -3.0570", "3.0570 3.0570 0.0000"], "supercell_matrices": {"64 sites": [[-2, -4, -2], [-2, 0, 2], [-2, 0, -2]]}}, "run_times": ["r²SCAN relaxation, force constants and local modes, in VASP, in the small cell, on a 2×2×2 k-mesh (65 atoms): 12,108 s on 32 vCPUs (AMD EPYC).", "r²SCAN relaxation and displacements, in VASP, in the small cell (65 atoms): 1,543 s on 16 vCPUs (Intel Xeon).", "HSE06 relaxation and displacements, in VASP, in the small cell (65 atoms): 3,354 s on 32 vCPUs (AMD EPYC).", "PBEsol relaxation and displacements, in VASP, in the small cell (65 atoms): 892 s on 16 vCPUs (AMD EPYC).", "RPBE relaxation and displacements, in VASP, in the small cell (65 atoms): 695 s on 16 vCPUs (AMD EPYC).", "r²SCAN single point at another spin, in VASP, in the small cell (65 atoms): 123 s on 32 vCPUs (AMD EPYC)."]}